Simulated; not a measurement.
{"formula": "Fr2Bi2O5", "space_group": "P1", "property": "Bader charges", "method": {"name": "r²SCAN, with Bader's analysis of the density", "program": "our DFT code", "known_error": "In our tests on over 100 crystals, our DFT code's and VASP's mean charges of an element differed by 0.01 e in the median, and by about 0.3 e at most, in perchlorates, where our DFT code's match a calculation with all the electrons."}, "notes": ["Sites are numbered by element in the order of the structure's list, and are given only where an element's atoms differ by 0.05 e or more.", "A Bader charge is not an oxidation state: in a salt it's usually smaller, and in an alloy it also counts how the atoms share the space.", "Our own script averages the atoms' charges, and gives any maximum of the density on a bond between two like atoms of a non-metal or metalloid to those atoms.", "The values leave out spin–orbit coupling.", "The remaining notes are on the crystal's structure and ground state.", "Nearly all the compounds of Fr from which the hull is built are copies of like elements' compounds, so a missing competing phase is likelier than usual.", "The gap in r²SCAN is typically 20 to 30% too narrow, by our tests."], "values": {"mean_charges_e": {"Fr": 0.88, "Bi": 2.11, "O": -1.19}, "charges_of_unlike_sites_e": {"Bi1": 1.81, "Bi2": 2.4, "O1": -1.18, "O2": -1.22, "O3": -1.2, "O4": -1.17, "O5": -1.2}, "mean_basin_volumes_Å3": {"Fr": 40.5, "Bi": 20.1, "O": 17.9}}, "structure": {"cell": {"a": 5.909, "b": 6.651, "c": 6.955, "alpha": 65.49, "beta": 69.51, "gamma": 62.05}, "sites": [["Fr", "1a", 0, 0, 0], ["Fr", "1a", 0.2302, 0.281, 0.2864], ["Bi", "1a", 0.42, 0.5265, 0.6177], ["Bi", "1a", 0.7677, 0.7611, 0.6956], ["O", "1a", 0.0557, 0.4827, 0.8569], ["O", "1a", 0.0972, 0.8522, 0.5037], ["O", "1a", 0.5041, 0.5719, 0.8647], ["O", "1a", 0.5524, 0.0525, 0.7907], ["O", "1a", 0.6929, 0.7449, 0.4373]], "relaxed_in": "r²SCAN", "starting_structure": "a guess, made by putting other elements into another crystal's structure, with its cell estimated from like compounds, by learned potentials and a fit to DFT's volumes"}, "ground_state": {"method": "r²SCAN", "program": "our DFT code", "energy_above_hull_meV_per_atom": 5, "magnetic_order": "none"}, "notes_on_the_results": {"notes": ["The basins leave out 2% of the cell, where the density is under 0.001 electrons per bohr³."]}, "run_times": {"this_property": ["Our DFT code, r²SCAN single point with Bader charges (9 atoms, 210 k-points): 11 s on 16 vCPUs (AMD EPYC)."]}}